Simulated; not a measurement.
{"property": "how strain changes a point defect's energies", "host": "rutile GeO2", "formula": "GeO2", "defect": "Sc on a site of Ge", "symbol": "Sc_Ge", "method": "Plane-wave PAW DFT, in a supercell of 144 sites with one k-point away from Γ, Gaussian smearing of 0.01 eV and no symmetry, at 0 K and without vibrations, dispersion or spin–orbit coupling. Each charge starts from its own lowest site, structure and spin, which a search of many sites, rebonded shapes and random moves had found in r²SCAN and HSE06, without strain. HSE06 relaxed the atoms to 0.005 eV/Å without strain, and to 0.01 at each strain of the series. DD-r²SCAN, r²SCAN and HSEsol each moved the atoms again, without strain. Each method has its own lattice and elastic constants, and its cutoff's middle is 510 eV in HSE06, 570 eV in DD-r²SCAN, 570 eV in r²SCAN and 570 eV in HSEsol. DD-r²SCAN is a dielectric-dependent global hybrid on r²SCAN, whose 24.9% of exact exchange is the inverse of r²SCAN's optical permittivity. G₀W₀ gives only the slope of the host's gap, on r²SCAN's orbitals and lattice and among 4×4×4 k-points, and warned that its gap or screening isn't converged. Each relaxed cell was searched for lower electronic states, with an open shell's net spin held. A strained one starts from the unstrained structure and magnetic order, so another form may come lower under strain. Dipoles come from the stress less the perfect supercell's, averaged over the defect's own symmetry. Charged formation energies have Kumagai and Oba's correction, with r²SCAN's static permittivity and its slope in the strain. Their dipoles take the band edge's own slope, in place of the program's estimated offset.", "known_error": "Against measurements, and as a share of their mean size, HSE06 missed the volumes of 12 dopants in Si, Ge, GaAs and diamond by 20% on average, the pressure shifts of 16 levels in Si, Ge, GaAs and InP by 19%, and the traceless dipoles of 6 defects in Si and diamond by 26%, with every clear sign right. Most of those levels' shifts are largely the band's own. No other host was checked, and so no oxide or nitride.", "definitions": "Strain and stress are positive in tension. The conventional cell's a lies along x and its b in the plane of x and y, and tensors are listed as xx, yy, zz, yz, xz and xy. The elastic dipole is minus the formation energy's slope in the strain, with the atoms' chemical potentials fixed. The relaxation volume is that energy's slope in the pressure, where 1 Å³ is 6.24 meV/GPa. It's the crystal's change of volume at a fixed number of sites. An atom's listed neighbours are only its nearest, and may leave out bonds that are over about a tenth longer. A charged defect's values depend on where its electrons go, and have the Fermi level tied to the valence band's top unless they name the conduction band. Where a strain splits either edge, dipoles and slopes take its mean, while the series takes the highest valence state and the lowest conduction one. Under biaxial strain the crystal is a film on the named plane with a free face, and under uniaxial stress a bar along the named direction with free sides, both by linear elasticity. The values hold only for the printed form and its copies under the host's symmetry. Any form on an unlike site or along an unlike bond wasn't strained, though it can lie close in energy and have slopes of the other sign.", "notes": ["All the methods share a supercell and k-point that needn't have the host's symmetry. Where an unpaired electron has nearly equal orbitals to choose from, that can pick one or turn the dipole.", "r²SCAN has no value for the charge 0, since a carrier spread over the supercell."], "host_crystal": {"space_group": "P4_2/mnm", "a_b_c_Å": {"HSE06": [4.408, 4.408, 2.861], "DD-r²SCAN": [4.369, 4.369, 2.844], "r²SCAN": [4.412, 4.412, 2.87], "HSEsol": [4.372, 4.372, 2.849]}, "volume_per_atom_Å3": {"HSE06": 9.27, "DD-r²SCAN": 9.05, "r²SCAN": 9.31, "HSEsol": 9.08}, "bulk_modulus_GPa": {"HSE06": 244, "DD-r²SCAN": 274, "r²SCAN": 241, "HSEsol": 263}, "elastic_constants_in_HSE06_GPa": {"C11": 330, "C12": 179, "C13": 183, "C33": 603, "C44": 158, "C66": 261}, "band_gap_eV": {"HSE06": 3.85, "DD-r²SCAN": 5.43, "r²SCAN": 2.5, "HSEsol": 4.06}, "gap_under_pressure_meV_per_GPa": {"HSE06": 52.8, "DD-r²SCAN": 52.1, "r²SCAN": 51.4, "HSEsol": 51.9, "G₀W₀": 64.3}, "dipole_to_add_per_unit_charge_for_the_conduction_band_in_HSE06_eV": [11.6, 11.6, 20.1, 0.0, 0.0, 0.0]}, "states": [{"charge": 0, "net_spin_μB": 1, "structure_in_HSE06": {"point_group_within_0.04_Å": "m", "in_words": "One Sc has 6 O at 1.96 to 2.15 Å, and lies on a site of Ge, which in the perfect crystal has 6 neighbours at a mean 1.89 Å. The largest moments, in μB, are 0.74 on O.", "nearest_atoms_Å": ["Sc 0.00 0.00 0.00", "O -0.83 0.83 -1.56", "O -1.33 -1.51 0.07", "O 1.51 1.33 0.07", "O -0.82 0.82 1.64", "O 0.96 -0.96 -1.50", "O 0.98 -0.98 1.64"]}, "Bader_charges_and_volumes_in_HSE06": "Sc +2.17 e and 7.6 Å³; the perfect host's Ge +2.64 e and 5.9 Å³; the perfect host's O -1.32 e and 11.0 Å³", "elastic_dipole_eV": {"HSE06": [14.0, 14.0, 19.8, 0.7, -0.7, 0.8], "DD-r²SCAN": [16.0, 16.0, 21.6, 0.7, -0.7, 0.2], "HSEsol": [14.4, 14.4, 19.7, 0.6, -0.6, 1.4]}, "relaxation_volume_Å3": {"HSE06": 9.8, "DD-r²SCAN": 9.9, "HSEsol": 9.3}, "slopes_of_the_formation_energy": {"meV_per_%_of_biaxial_strain": {"(0 0 1)": {"HSE06": -160, "DD-r²SCAN": -187, "HSEsol": -166}}, "meV_per_%_of_strain_under_uniaxial_stress": {"[1 0 0]": {"HSE06": -44, "DD-r²SCAN": -49, "HSEsol": -43}}}}, {"charge": -1, "net_spin_μB": 0, "structure_in_HSE06": {"point_group_within_0.1_Å": "mmm", "in_words": "One Sc has 6 O at 2.02 to 2.03 Å and 2 Ge at 2.89 Å, and lies on a site of Ge, which in the perfect crystal has 6 neighbours at a mean 1.89 Å.", "nearest_atoms_Å": ["Sc 0.00 0.00 0.00", "O 0.90 -0.90 1.57", "O -0.90 0.90 -1.57", "O -1.43 -1.44 0.00", "O 1.44 1.44 0.00", "O -0.90 0.90 1.57", "O 0.90 -0.90 -1.57", "Ge 0.00 0.00 -2.89", "Ge 0.00 0.00 2.89"]}, "Bader_charges_and_volumes_in_HSE06": "Sc +2.17 e and 7.6 Å³", "elastic_dipole_eV": {"HSE06": [12.9, 12.9, 18.5, 0.0, 0.0, 4.7], "DD-r²SCAN": [14.6, 14.6, 19.9, 0.0, 0.0, 4.9], "r²SCAN": [12.8, 12.8, 18.0, 0.0, 0.0, 4.7], "HSEsol": [13.6, 13.6, 18.5, 0.0, 0.0, 4.7]}, "relaxation_volume_Å3": {"HSE06": 9.0, "DD-r²SCAN": 9.1, "r²SCAN": 9.0, "HSEsol": 8.7}, "relaxation_volume_with_the_Fermi_level_at_the_conduction_band_Å3": {"HSE06": 0.6, "DD-r²SCAN": 0.7, "r²SCAN": 0.8, "HSEsol": 0.4}, "slopes_of_the_formation_energy": {"meV_per_%_of_biaxial_strain": {"(0 0 1)": {"HSE06": -146, "DD-r²SCAN": -170, "r²SCAN": -146, "HSEsol": -157}}, "meV_per_%_of_strain_under_uniaxial_stress": {"[1 0 0]": {"HSE06": -40, "DD-r²SCAN": -45, "r²SCAN": -39, "HSEsol": -41}}}}], "levels": [{"transition": "(0/-1)", "above_the_valence_band_eV": {"HSE06": 0.24, "DD-r²SCAN": 0.87, "HSEsol": 0.16}, "growth_of_its_distance_from_the_valence_band_meV_per_GPa": {"HSE06": -5, "DD-r²SCAN": -5, "HSEsol": -3}, "growth_of_its_distance_from_the_conduction_band_meV_per_GPa": {"HSE06": 57, "DD-r²SCAN": 57, "HSEsol": 55}}], "agreement_of_the_methods": "Each of the defect's volumes and slopes has 3 to 4 methods. Of the 9 that aren't close to zero, they agree on every sign, and their range is a median 13% of the largest size. They agree on the order of the charges' volumes.", "series_in_HSE06": {"hydrostatic_pressure": {"volume_change_%": [-1.5, 0.0, 1.5], "pressure_GPa": [3.84, 0.0, -3.49], "band_gap_eV": [4.052, 3.854, 3.665], "charge_0": {"change_in_formation_energy_meV": [227, 0, -219], "mean_distance_from_Sc_to_its_6_nearest_O_Å": [2.021, 2.031, 2.04]}, "charge_-1": {"change_in_formation_energy_meV": [212, 0, -203], "mean_distance_from_Sc_to_its_6_nearest_O_Å": [2.014, 2.024, 2.034]}, "(0/-1)_above_the_valence_band_eV": [0.229, 0.244, 0.26]}, "biaxial_strain_on_(0 0 1)": {"strain_%": [-2.0, -1.0, 0.0, 1.0, 2.0], "stress_GPa": [-8.97, -4.23, 0.0, 3.73, 6.98], "volume_change_per_unit_strain": 1.39, "band_gap_eV": [4.126, 3.977, 3.854, 3.756, 3.685], "rise_of_the_valence_top_beyond_its_mean_slope_meV": [-15, -4, 0, -4, -15], "charge_0": {"change_in_formation_energy_meV": [355, 169, 0, -151, -283], "mean_distance_from_Sc_to_its_6_nearest_O_Å": [2.016, 2.023, 2.031, 2.037, 2.044]}, "charge_-1": {"change_in_formation_energy_meV": [342, 160, 0, -136, -246], "mean_distance_from_Sc_to_its_6_nearest_O_Å": [2.008, 2.016, 2.024, 2.031, 2.038]}, "(0/-1)_above_the_valence_band_eV": [0.231, 0.235, 0.244, 0.259, 0.281]}, "uniaxial_stress_along_[1 0 0]": {"strain_%": [-1.0, 0.0, 1.0], "stress_GPa": [-2.19, 0.0, 2.19], "volume_change_per_unit_strain": 0.38, "band_gap_eV": [3.891, 3.854, 3.829], "rise_of_the_valence_top_beyond_its_mean_slope_meV": [-7, 0, -6], "charge_0": {"change_in_formation_energy_meV": [42, 0, -45], "mean_distance_from_Sc_to_its_6_nearest_O_Å": [2.029, 2.031, 2.033]}, "charge_-1": {"change_in_formation_energy_meV": [46, 0, -35], "mean_distance_from_Sc_to_its_6_nearest_O_Å": [2.022, 2.024, 2.026]}, "(0/-1)_above_the_valence_band_eV": [0.248, 0.244, 0.254]}}, "run_times": ["HSE06 relaxation and search for lower states of the perfect supercell, in the DFT code (144 atoms): 21 s on one H200.", "HSE06 relaxation and search for lower states, in the DFT code, 2 runs (144 atoms): 26 to 33 s each on one H100.", "HSE06 relaxations and searches for lower states under strain of the perfect supercell, in the DFT code, 2 runs (144 atoms): 35 to 42 s each on one H200.", "HSE06 relaxations and searches for lower states under strain of the perfect supercell, in the DFT code (144 atoms): 75 s on one H100.", "HSE06 relaxations and searches for lower states under strain, in the DFT code, 2 runs (144 atoms): 165 to 183 s each on one H100.", "DD-r²SCAN relaxation and search for lower states of the perfect supercell, in the DFT code (144 atoms): 28 s on one H200.", "DD-r²SCAN relaxation and search for lower states, in the DFT code, 2 runs (144 atoms): 34 to 42 s each on one H100.", "r²SCAN relaxation and search for lower states of the perfect supercell, in the DFT code (144 atoms): 155 s on 8 vCPUs (Intel Xeon).", "r²SCAN relaxation and search for lower states, in the DFT code, 2 runs (144 atoms): 188 to 212 s each on 8 vCPUs (AMD EPYC 9755).", "HSEsol relaxation and search for lower states of the perfect supercell, in the DFT code (144 atoms): 31 s on one H200.", "HSEsol relaxation and search for lower states, in the DFT code, 2 runs (144 atoms): 39 to 42 s each on one H100."]}